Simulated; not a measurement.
{"formula": "Sr3V2O3S4", "space_group": "P6_3", "property": "magnetic ordering temperature, exchange couplings and magnons", "method": {"name": "r²SCAN fit to collinear orders' energies, with a classical Monte Carlo", "program": "The DFT code and UppASD 6.0.2", "known_error": "On insulators in our tests, it came within a quarter of the measured ordering temperature for 8 of 17, and was mostly too high."}, "notes": ["Those differ slightly, which adds to the error of any difference between the runs, and can by itself fail a check.", "These values belong to the calculated collinear order, which may well not be the real one, and another order would have others.", "The couplings are from the energies of collinear orders, with the relaxed crystal held. 10 runs were made, in cells of up to 48 atoms. The k-meshes have 24 to 45 points. The order's distortion, which is averaged out of the structure, is left out of these runs too. It lowers the calculated order, so the model can understate that order's stability and its ordering temperature.", "The Curie–Weiss temperature is much rougher than an ordering temperature, and can have the wrong sign where couplings compete.", "With the same couplings, quantum spins S would have mean-field and Curie–Weiss temperatures (S + 1)/S times as large as these classical ones.", "An element's sites are numbered as they come in the structure.", "The remaining notes are on the crystal's structure and ground state.", "r²SCAN can choose the wrong magnetic order, or give one to a crystal that really has none."], "caution": "Some of these results are doubtful; see the notes after them.", "values": {"curie_temperature_K": null}, "structure": {"cell": {"a": 9.676, "c": 5.894}, "sites": [["Sr", "6c", 0.0643, 0.378, 0], ["V", "2a", 0, 0, 0.2733], ["V", "2b", "1/3", "2/3", 0.6319], ["O", "6c", 0.1491, 0.6109, 0.7332], ["S", "2b", "1/3", "2/3", 0.256], ["S", "6c", 0.0357, 0.2198, 0.5238]], "relaxed_in": "r²SCAN", "starting_structure": "a guess, made by putting other elements into another crystal's structure, and relaxing or resizing it with learned potentials"}, "ground_state": {"method": "r²SCAN", "program": "dft", "energy_above_hull_meV_per_atom": 0, "magnetic_order": "ferromagnetic", "kind_of_order_is_decided_in_this_method": false}, "notes_on_the_results": {"notes": ["The fit is too poor for any of the figures below to be given as a value. Such a misfit comes from couplings of more than two spins, from orbitals that are filled differently in different orders, or from longer couplings than could be fitted.", "They are fitted to E = −Σ J e·e over pairs of unit vectors, so a positive J favours parallel spins. There are 3 couplings, out to 9.7 Å, which take in those of longer bonds. Of the couplings, 2 are too small to tell from none, and taken as none. The fit misses the energies by 24 meV per spin, where those energies span 150 meV per spin. The spins are V1 2.0 μB, by the orders' net moments.", "The chief couplings in meV, each with the first atom's number of such neighbours: V1–V1 +47.3 (2 at 2.95 Å).", "All of one atom's couplings add up to: V1 +94.7 meV.", "In the model this order is stable against every small turn, so no spiral, canting or other order lies lower.", "In a classical Monte Carlo (UppASD) it orders at 11 K, against 366 K in mean field. Its couplings of over a twentieth of the strongest join the spins only into chains. The Monte Carlo's figure then rests on what little holds the order together, and on the shape of the sample that was simulated, so it isn't given as a value. Whether and where the real crystal orders would also depend on quantum fluctuations and on the anisotropy, which is left out. The Curie–Weiss temperature is +366 K.", "Magnons, by UppASD's linear spin-wave theory without anisotropy: their band is 189 meV wide, and some spins twist almost freely, at least in one direction, so no stiffness is given for the long waves.", "The remaining notes are on the crystal's structure and ground state.", "The magnetic order is undecided, since the lowest states are too close to rank with confidence.", "A distortion to a lower symmetry shifts atoms by up to 0.01 Å, which is averaged out in the structure that is given.", "Without a U, the gap in r²SCAN of a compound with moments on an open d shell can be several times too narrow."]}, "run_times": {"this_property": ["r²SCAN single point, 5 runs (48 atoms, 24 k-points, spin-polarised): 55 s to 2.4 min each on 16 vCPUs (AMD EPYC), summing to 7.3 min.", "r²SCAN single point, 4 runs (spin-polarised): from 59 s (24 atoms, 45 k-points) to 3.3 min (48 atoms, 3×3×3 k-mesh) on 16 vCPUs (AMD EPYC), summing to 8.2 min.", "r²SCAN single point (24 atoms, 45 k-points, spin-polarised): 92 s on 4 vCPUs (AMD EPYC).", "UppASD, classical Heisenberg Monte Carlo temperature scan with the model's ground state and spin waves (2 spins and 2 couplings per cell, supercells of some thousands of spins): 31 s on 16 vCPUs (AMD EPYC).", "Together these used 4.4 vCPU-hours."]}}